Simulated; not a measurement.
{"series": "The cleavage of fcc Cu, with O between sites, 1 in 4 cells", "what_changes": "the plane", "about": "These values are gathered from the members' own records, and the series may have further members that aren't given here. A pair of members is compared in the methods that have both. The methods disagree on it if two put it in opposite orders, each by more than any stated margin, and it's otherwise too close to tell if one is within that margin. Signs are counted likewise. A percentage is null where the mean size is within the margin. Agreement between methods doesn't show that they're right.", "quantities": [{"quantity": "the change in the relaxed work of separation, in eV for each guest", "methods_and_checks": ["The work of separation is the energy to part the crystal at a cut, per unit area, and so is the sum of the two new faces' energies. The rigid one moves the two sides apart with no atom relaxed, and the traction is its slope with the opening. The relaxed work's change for each guest is the guest's energy on the new face less that in the crystal, which is the segregation energy in Rice and Wang's theory of embrittlement. A negative one weakens the crystal. The number of guests is fixed, as in a fast fracture, and every cell is neutral. r²SCAN relaxed a member in VASP 6.6.1 (a patched build), and any other functional is a single point on its structures, strained to its own lattice but for HSE06 and r²SCAN+rVV10. Values of this sort haven't been checked against measurements."], "members": [{"member": "(1 1 1)", "r2SCAN": -1.92, "PBEsol": -2.03, "RPBE": -1.82, "r2SCAN+rVV10": -1.93}, {"member": "(1 0 0)", "r2SCAN": -2.41, "PBEsol": -2.49, "RPBE": -2.14, "r2SCAN+rVV10": -2.44}], "agreement": {"margin": 0.03, "all methods": {"on_each_member's_sign": {"agree": 2, "disagree": 0}, "on_each_pair's_order": {"agree": 1, "disagree": 0}}, "PBEsol against r2SCAN": {"on_each_member's_sign": {"agree": 2, "disagree": 0}, "on_each_pair's_order": {"agree": 1, "disagree": 0}, "mean_difference": -0.095, "mean_absolute_difference_as_percent_of_the_mean_size": 4.4, "mean_absolute_difference_in_changes_between_members_as_percent_of_their_mean_size": 6.1}, "RPBE against r2SCAN": {"on_each_member's_sign": {"agree": 2, "disagree": 0}, "on_each_pair's_order": {"agree": 1, "disagree": 0}, "mean_difference": 0.185, "mean_absolute_difference_as_percent_of_the_mean_size": 8.5, "mean_absolute_difference_in_changes_between_members_as_percent_of_their_mean_size": 34.7}, "r2SCAN+rVV10 against r2SCAN": {"on_each_member's_sign": {"agree": 2, "disagree": 0}, "on_each_pair's_order": {"agree": 1, "disagree": 0}, "mean_difference": -0.02, "mean_absolute_difference_as_percent_of_the_mean_size": 0.9, "mean_absolute_difference_in_changes_between_members_as_percent_of_their_mean_size": 4.1}}}, {"quantity": "the change in the peak of the rigid traction, in per cent", "methods_and_checks": ["The work of separation is the energy to part the crystal at a cut, per unit area, and so is the sum of the two new faces' energies. The rigid one moves the two sides apart with no atom relaxed, and the traction is its slope with the opening. The relaxed work's change for each guest is the guest's energy on the new face less that in the crystal, which is the segregation energy in Rice and Wang's theory of embrittlement. A negative one weakens the crystal. The number of guests is fixed, as in a fast fracture, and every cell is neutral. r²SCAN relaxed a member in VASP 6.6.1 (a patched build), and any other functional is a single point on its structures, strained to its own lattice but for HSE06 and r²SCAN+rVV10. Values of this sort haven't been checked against measurements."], "members": [{"member": "(1 1 1)", "r2SCAN": -29.8, "PBEsol": -29.3, "RPBE": -33.9, "r2SCAN+rVV10": -27.2}, {"member": "(1 0 0)", "r2SCAN": -27.5, "PBEsol": -25.5, "RPBE": -28.7, "r2SCAN+rVV10": -25.1}], "agreement": {"margin": 1.0, "all methods": {"on_each_member's_sign": {"agree": 2, "disagree": 0}, "on_each_pair's_order": {"agree": 1, "disagree": 0}}, "PBEsol against r2SCAN": {"on_each_member's_sign": {"agree": 2, "disagree": 0}, "on_each_pair's_order": {"agree": 1, "disagree": 0}, "mean_difference": 1.25, "mean_absolute_difference_as_percent_of_the_mean_size": 4.4, "mean_absolute_difference_in_changes_between_members_as_percent_of_their_mean_size": 65.2}, "RPBE against r2SCAN": {"on_each_member's_sign": {"agree": 2, "disagree": 0}, "on_each_pair's_order": {"agree": 1, "disagree": 0}, "mean_difference": -2.65, "mean_absolute_difference_as_percent_of_the_mean_size": 9.2, "mean_absolute_difference_in_changes_between_members_as_percent_of_their_mean_size": 126.1}, "r2SCAN+rVV10 against r2SCAN": {"on_each_member's_sign": {"agree": 2, "disagree": 0}, "on_each_pair's_order": {"agree": 1, "disagree": 0}, "mean_difference": 2.5, "mean_absolute_difference_as_percent_of_the_mean_size": 8.7, "mean_absolute_difference_in_changes_between_members_as_percent_of_their_mean_size": 8.7}}}]}